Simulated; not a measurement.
{"series": "Adsorption of compounds of Ta on amorphous HfO₂ with 6.7 OH per nm²", "what_changes": "the ligands", "about": "These values are gathered from the members' own records, and the series may have further members that aren't given here. A pair of members is compared in the methods that have both. The methods disagree on it if two put it in opposite orders, each by more than any stated margin, and it's otherwise too close to tell if one is within that margin. Signs are counted likewise. A percentage is null where the mean size is within the margin. Agreement between methods doesn't show that they're right.", "quantities": [{"quantity": "adsorption energy, in eV", "methods_and_checks": ["Plane-wave PAW DFT, with one adsorbate in a periodic slab's cell. A learned potential proposed the poses, r²SCAN+rVV10 relaxed the best, and the other functionals took its lowest structure, which they relaxed again on metals and left as it was elsewhere, so another form may be lower in them. Each value is for the lowest structure found in which the adsorbate stays whole, counted from the clean slab and the free adsorbate, and is negative for binding. A member that reacted in every start, or in effect in its lowest structure, is missing. Reactions weren't searched for and no barrier was calculated, so a member with no remark on a lower product may be only metastable too. Members can also differ in their cell, as each one's coverage shows, and unlike surfaces in their slab's thickness and in how fully they're ended."], "members": [{"member": "TaF5", "note": "0.8 per nm²; Ta bonded to the surface's O at 2.10 Å, hydrogen-bonded, reaching below the outermost atoms; counted from the monomer, though its vapour can be largely dimers; its class is unchecked against measurements", "r²SCAN+rVV10": -2.56, "rev-vdW-DF2": -1.95, "RPBE-D3": -1.5, "HSE06-D3": -2.36, "ωB97M-V": -2.52}, {"member": "TaCl5", "note": "0.8 per nm²; Ta bonded to the surface's O at 1.89 Å, hydrogen-bonded, with 1 Hf–O and 1 O–H bonds of the slab opened; its class is unchecked against measurements", "r²SCAN+rVV10": -2.47, "rev-vdW-DF2": -2.16, "RPBE-D3": -2.05, "HSE06-D3": -2.56, "ωB97M-V": -2.52}, {"member": "Ta(NMe2)5", "note": "0.8 per nm²; Ta bonded to the surface's O at 2.05 Å, hydrogen-bonded, with 1 Hf–O bond of the slab opened; its class is unchecked against measurements", "r²SCAN+rVV10": -1.74, "rev-vdW-DF2": -1.39, "RPBE-D3": -1.43, "HSE06-D3": -1.76, "ωB97M-V": -1.84}, {"member": "Ta(NtBu)(NEt2)3", "note": "0.4 per nm²; hydrogen-bonded, reaching below the outermost atoms; the search also met a lower product of a reaction, at -1.97 eV in r²SCAN+rVV10; its class is unchecked against measurements", "r²SCAN+rVV10": -1.52, "rev-vdW-DF2": -1.2, "RPBE-D3": -1.55, "HSE06-D3": -1.77, "ωB97M-V": -1.59}], "agreement": {"margin": 0.05, "all methods": {"on_each_member's_sign": {"agree": 4, "disagree": 0}, "on_each_pair's_order": {"agree": 3, "disagree": 2, "too_close_to_tell": 1}}, "rev-vdW-DF2 against r²SCAN+rVV10": {"on_each_member's_sign": {"agree": 4, "disagree": 0}, "on_each_pair's_order": {"agree": 5, "disagree": 1}, "mean_difference": 0.398, "mean_absolute_difference_as_percent_of_the_mean_size": 19.2, "mean_absolute_difference_in_changes_between_members_as_percent_of_their_mean_size": 24.2}, "RPBE-D3 against r²SCAN+rVV10": {"on_each_member's_sign": {"agree": 4, "disagree": 0}, "on_each_pair's_order": {"agree": 3, "disagree": 2, "too_close_to_tell": 1}, "mean_difference": 0.44, "mean_absolute_difference_as_percent_of_the_mean_size": 22.0, "mean_absolute_difference_in_changes_between_members_as_percent_of_their_mean_size": 87.8}, "HSE06-D3 against r²SCAN+rVV10": {"on_each_member's_sign": {"agree": 4, "disagree": 0}, "on_each_pair's_order": {"agree": 4, "disagree": 1, "too_close_to_tell": 1}, "mean_difference": -0.04, "mean_absolute_difference_as_percent_of_the_mean_size": 6.8, "mean_absolute_difference_in_changes_between_members_as_percent_of_their_mean_size": 36.9}, "ωB97M-V against r²SCAN+rVV10": {"on_each_member's_sign": {"agree": 4, "disagree": 0}, "on_each_pair's_order": {"agree": 5, "disagree": 0, "too_close_to_tell": 1}, "mean_difference": -0.045, "mean_absolute_difference_as_percent_of_the_mean_size": 3.1, "mean_absolute_difference_in_changes_between_members_as_percent_of_their_mean_size": 11.4}}}]}